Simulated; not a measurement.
{"title": "Diffusion of O through Mo, as an interstitial", "series": ["Light impurities in Mo, between the sites", "O in elemental metals, between the sites"], "method": "Plane-wave PAW DFT in VASP 6.6.1, in a neutral periodic cell of the ideal crystal, of fixed size, with no spin–orbit coupling. The supercells have no spin, though PBEsol tested the guest's main structures for a moment. The learned potentials PET-MAD-S 1.6 and PET-OMAD-S 1.0 proposed structures and shaped the optimiser's steps, and give none of the values. r²SCAN relaxed them with quicker settings: a coarse 2×2×2 k-mesh, a smearing of 0.2 eV, a cutoff of 400 eV, and softer PAW datasets, some with fewer semicore shells. Those also gave the guest's force constants, by central differences with the host held still. Its final energies are single points at 500 eV, with the recommended or harder datasets, on a 5×5×5 mesh in the coarse mesh's density (Harris's energy), extrapolated from a smearing of 0.1 eV to none. For those each structure was given any symmetry that it had within 0.1 Å, and stretched to those datasets' lattice, which was relaxed at 800 eV. r²SCAN+rVV10, PBEsol and RPBE gave single points at those structures on the coarse mesh, stretched to each one's own lattice (for r²SCAN+rVV10 only to first order, by the pressure), and take r²SCAN's correction for the mesh and its force constants. Each relaxed its own gases and elements.", "search": "Between them the potentials found 3 forms and tried 28 paths. r²SCAN's runs on those that could matter numbered 3 for single points, 2 for relaxations and 1 for searches for saddles. Each new saddle that converged was followed down to its ends. Twenty random cases were searched again, harder and from another seed but with the same potentials. They gave no path that was over 0.02 eV (1%) lower. The guest may push out a host atom that stays near, but the crystal has no other defect. In a real film, grain boundaries are often much faster than the lattice.", "definitions": "A migration barrier is the highest saddle of the lowest path found on which the guest can travel without end in those directions, over its lowest form. Directions are on the conventional cell's three axes. The diffusivity is a lone interstitial's, from harmonic transition-state theory for each hop found, summed over the crystal's network of them. It counts only the guest's own vibrations, and leaves out the host's, tunnelling, recrossing, expansion, melting and changes of phase. The theory fails where a barrier is under a few kT, and an error of 0.1 eV is 0.75 decades at 400 °C. The activation energy and D₀ are those of the tangent to ln D against 1/kT. The permeability is the interstitials' steady flux times a film's thickness, with 1 bar of each named gas on one side and no guest on the other. It assumes a dilute solution, surfaces in equilibrium with the gases, and that no compound of the guest forms, so under a reactive gas it's only a coefficient, to be scaled down to the guest's real activity. A relaxation volume is the defect's swelling of the crystal at a fixed shape: the rise in the cell's pressure times its volume, over the bulk modulus for an even scaling of the perfect crystal. A free crystal's can differ much where the crystal is anisotropic or its atoms shift under pressure, and a small one even in sign. The strain energy is roughly what the even swelling would release, and hasn't been taken off.", "known_errors": "The main method was set against measurements of B, C, N or O in metals, few of which are the metals of chips: 17 activation energies were off by 11% on average (0.16 eV, at worst 0.59, and 8 too high), and their changes between hosts by 43%, with the right sign in 26 of the 27 large ones; 14 diffusivities were off by 1.3 decades on average (at worst 2.8, and 2 too high). That missed our marks for the diffusivities. Any other quantity here is unchecked. In tests, a still finer mesh moved barriers by up to 0.04 eV (3%) in eight cases, harder datasets at 600 eV by up to 0.01 eV (1%) in six, and a self-consistent density by as much in five. The fine mesh's own correction can be 0.2 eV (about 10%), so the path that the coarse one chose may not be quite the lowest. The cell's size wasn't tested. Relaxation volumes come from the coarse mesh, and were up to 12% off for five interstitials, and probably about 20% for copper's vacancy, though one doubtful test gave 50%. A hop that seemed to lie well under the highest had only one single point, which can miss its top.", "doubts": ["Some of these results are doubtful; see the notes after them."], "host": {"name": "Mo", "structure": "body-centred cubic", "space_group": "Im-3m (229)", "r²SCAN lattice constants, Å": [3.156, 3.156, 3.156], "r²SCAN bulk modulus, under a uniform stretch with no relaxation, GPa": 270, "supercell": "108 sites, about 13 Å or more from their images"}, "traps": "In r²SCAN, a vacancy binds this guest by 2.73 eV. Such traps lower the effective diffusivity, but not the steady permeation by interstitials.", "values": {"migration barrier in all three dimensions, eV": {"static": {"r²SCAN": 0.02, "r²SCAN+rVV10": 0.04, "PBEsol": -0.01, "RPBE": -0.05}, "with zero-point energies": {"r²SCAN": 0.05, "r²SCAN+rVV10": 0.06, "PBEsol": 0.01, "RPBE": -0.02}}, "agreement": "r²SCAN, r²SCAN+rVV10, PBEsol and RPBE put the lowest static barrier from -0.05 to 0.04 eV, and differ on its sign. Only r²SCAN is at its own minimum and saddle, which may explain part of that.", "diffusivity": {"log₁₀ D, with D in m²/s": {"100 °C": {"r²SCAN": -8.5, "r²SCAN+rVV10": -8.7}, "400 °C": {"r²SCAN": -8.3, "r²SCAN+rVV10": -8.4}, "800 °C": {"r²SCAN": -8.2, "r²SCAN+rVV10": -8.3}}, "activation energy at 400 °C, eV": {"r²SCAN": 0.03, "r²SCAN+rVV10": 0.05}, "log₁₀ D₀ at 400 °C, with D₀ in m²/s": {"r²SCAN": -8.1, "r²SCAN+rVV10": -8.1}}, "log₁₀ of the permeability, in atoms m⁻¹ s⁻¹": {"under O₂": {"100 °C": {"r²SCAN": 19.8, "r²SCAN+rVV10": 20.8}, "400 °C": {"r²SCAN": 18.9, "r²SCAN+rVV10": 19.4}, "800 °C": {"r²SCAN": 18.5, "r²SCAN+rVV10": 18.8}}, "under H₂O and H₂": {"100 °C": {"r²SCAN": -8.4, "r²SCAN+rVV10": -7.5}, "400 °C": {"r²SCAN": 4.3, "r²SCAN+rVV10": 4.8}, "800 °C": {"r²SCAN": 10.4, "r²SCAN+rVV10": 10.7}}}}, "the lowest form, in r²SCAN": {"form": "The guest lies 1.58 Å from the nearest site, which is one of Mo.", "guest's nearest atoms' distances, Å": {"Mo": [1.95, 1.95, 2.24, 2.24, 2.24, 2.24]}, "guest's Bader charge, e": -1.28, "guest's Bader volume, Å³": 7.9, "quanta of the guest's vibrations, meV": [12, 12, 95], "relaxation volume, Å³": 8.1, "strain energy of the fixed cell, eV": 0.03, "atoms around the guest (x y z from it, Å)": "Mo 0.00 0.00 -1.95; Mo 0.00 0.00 1.95; Mo 1.59 -1.59 0.00; Mo -1.59 1.59 0.00; Mo -1.59 -1.59 0.00; Mo 1.59 1.59 0.00; Mo 0.00 3.16 1.60; Mo 3.16 0.00 1.60"}, "the highest saddle for travel in all three dimensions, in r²SCAN": {"on a hop in which": "the guest moves 1.26 Å", "form": "The guest lies 1.73 Å from the nearest site, which is one of Mo.", "guest's nearest atoms' distances, Å": {"Mo": [1.95, 1.95, 1.97, 1.97]}, "guest's Bader charge, e": -1.23, "guest's Bader volume, Å³": 7.8, "quanta of the guest's vibrations across the path, meV": [78, 87], "relaxation volume, Å³": 9.6, "strain energy of the fixed cell, eV": 0.05, "atoms around the guest (x y z from it, Å)": "Mo 0.77 0.00 -1.79; Mo 0.77 0.00 1.79; Mo -0.92 1.74 0.00; Mo -0.92 -1.74 0.00; Mo 2.35 -1.60 0.00; Mo 2.35 1.60 0.00; Mo -2.49 0.00 -1.61; Mo -2.49 0.00 1.61"}, "path": {"about": "These hops can be repeated without end, with any steps between forms that differ by under 0.35 Å, which are taken to have no barrier and aren't listed. Energies here are r²SCAN's with the quicker settings, which can be 0.1 eV or more off, over form A, which is the lowest. A form with no energy wasn't fully relaxed in DFT, and its shape may be a learned potential's.", "forms": {"A": {"energy, eV": 0.0, "form": "The guest lies 1.58 Å from the nearest site, which is one of Mo.", "guest's nearest atoms' distances, Å": {"Mo": [1.95, 1.95, 2.24, 2.24, 2.24, 2.24]}}, "B": {"energy, eV": 0.01, "form": "The guest lies 1.61 Å from the nearest site, which is one of Mo.", "guest's nearest atoms' distances, Å": {"Mo": [1.94, 1.94, 2.06, 2.06, 2.52, 2.52]}}}, "hops": [{"from": "B", "to": "A", "in which": "the guest moves 1.26 Å", "top, eV": 0.05}]}, "notes_on_the_results": {"doubts": ["In at least one method the saddle hardly lies above the resting form, or lies below it, so that method's barrier is too small to resolve at these structures.", "With zero-point energies the barrier is under 2 kT at 400 °C, so the diffusivities are only rough."]}, "run_times": ["a perfect crystal, relaxed in r²SCAN in VASP, 3 runs (1 atoms): 62 to 124 s each on 32 vCPUs (AMD EPYC).", "a perfect crystal, relaxed in PBEsol in VASP, 2 runs (1 atoms): 40 to 48 s each on 32 vCPUs (AMD EPYC).", "a perfect crystal, relaxed in RPBE in VASP, 2 runs (1 atoms): 36 to 49 s each on 32 vCPUs (AMD EPYC).", "a perfect crystal, relaxed in r²SCAN+rVV10 in VASP, 2 runs (1 atoms): 50 to 160 s each on 32 vCPUs (AMD EPYC).", "a reference gas, relaxed in r²SCAN in VASP, with its vibrations, 3 runs (2 to 3 atoms): 197 to 478 s each on 16 vCPUs (AMD EPYC).", "a reference gas, relaxed in PBEsol in VASP, with its vibrations, 3 runs (2 to 3 atoms): 195 to 297 s each on 16 vCPUs (AMD EPYC, Intel Xeon).", "a reference gas, relaxed in RPBE in VASP, with its vibrations, 3 runs (2 to 3 atoms): 90 to 297 s each on 16 vCPUs (AMD EPYC, Intel Xeon).", "a reference gas, relaxed in r²SCAN+rVV10 in VASP, with its vibrations, 3 runs (2 to 3 atoms): 550 to 1,077 s each on 16 vCPUs (AMD EPYC).", "single points in r²SCAN and r²SCAN+rVV10 in VASP, with Bader charges by critic2, and r²SCAN's levels on the fine mesh, 3 runs (108 to 109 atoms): 5,588 to 10,577 s each on 32 vCPUs (AMD EPYC).", "a PBEsol single point in VASP, on the coarse mesh, 3 runs (108 to 109 atoms): 1,063 to 1,641 s each on 16 vCPUs (AMD EPYC, Intel Xeon).", "a RPBE single point in VASP, on the coarse mesh, 3 runs (108 to 109 atoms): 1,213 to 2,243 s each on 16 vCPUs (AMD EPYC).", "a search for forms and paths with the learned potential PET-MAD-S 1.6, which only proposes structures (109 atoms): 425 s on 8 vCPUs (AMD EPYC).", "a search for forms and paths with the learned potential PET-OMAD-S 1.0, which only proposes structures (109 atoms): 1,256 s on 8 vCPUs (AMD EPYC).", "the choice of the next runs, with any further paths from the learned potential PET-MAD-S 1.6, 3 runs: 2 to 4 s each on 4 vCPUs (AMD EPYC, Intel Xeon).", "a r²SCAN single point in VASP, to screen a proposed structure, 3 runs (109 atoms): 1,632 to 2,123 s each on 16 vCPUs (AMD EPYC).", "a r²SCAN relaxation in VASP, with the guest's force constants, 2 runs (109 atoms): 5,011 to 5,632 s each on 32 vCPUs (Intel Xeon).", "a r²SCAN search for a saddle in VASP, with the guest's force constants and a descent to its ends (109 atoms): 9,163 s on 32 vCPUs (Intel Xeon).", "PBEsol single points in VASP, with and without spin, 2 runs (109 atoms): 3,117 to 3,420 s each on 16 vCPUs (AMD EPYC, Intel Xeon)."]}